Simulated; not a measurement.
{"formula": "KNbCl6", "space_group": "C2/c", "property": "band gap", "method": {"name": "HSE06, without phonons or spin–orbit coupling, but for the values that name the coupling", "program": "dft", "known_error": "We have no test on such crystals, and in our tests on other compounds of early transition metals HSE06 was usually wider than the measured gap, mostly an edge of absorption, by 0.4 to 1.0 eV."}, "notes": ["Coordinates of k are in the reciprocal axes of the conventional cell."], "structure": {"cell": {"a": 11.72, "b": 6.1, "c": 11.819, "beta": 101.79}, "sites": [["K", "4e", 0, 0.0901, 0.25], ["Nb", "4c", 0.25, 0.25, 0], ["Cl", "8f", 0.0759, 0.4049, 0.8934], ["Cl", "8f", 0.1447, 0.0662, 0.5319], ["Cl", "8f", 0.2135, 0.4081, 0.1717]], "relaxed_in": "r²SCAN+rVV10", "starting_structure": "a guess, made by putting other elements into another crystal's structure, and relaxing or resizing it with learned potentials"}, "values": {"band_gap_eV": 3.23, "gap_type": "indirect", "valence_top_at": "Γ", "conduction_bottom_at": "zone-boundary point k = (0.5, 0.5, −0.5)", "least_direct_gap_eV": 3.27, "least_direct_gap_at": "zone-boundary point k = (0.5, 0.5, −0.5)", "band_gap_with_spin_orbit_eV": 3.22}, "ground_state": {"method": "r²SCAN+rVV10", "program": "dft", "energy_above_hull_meV_per_atom": 0, "band_gap_eV": 2.43, "magnetic_order": "none"}, "notes_on_the_results": {"notes": ["The gap with spin–orbit coupling is HSE06's, less the 0.01 eV that the coupling takes from the gap in r²SCAN on this structure."]}, "run_times": {"this_property": ["HSE06 single point with band energies (16 atoms, 24 k-points, bands at 5 k-points): 25 s on 16 vCPUs (Intel Xeon).", "r²SCAN single point (16 atoms, 24 k-points): 16 s on 4 vCPUs (Intel Xeon).", "r²SCAN single point (16 atoms, 98 k-points): 7 s on 16 vCPUs (Intel Xeon).", "r²SCAN single point with band energies, 3 runs (16 atoms, 24 k-points): from 9 s (bands at 39 k-points) to 26 s (bands at 30 k-points) on 16 vCPUs (Intel Xeon), summing to 51 s.", "r²SCAN+SOC single point with band energies (16 atoms, 24 k-points, with a search for the band edges over many further k-points): 13 s on 16 vCPUs (Intel Xeon).", "Together these used 27 vCPU-minutes.", "Of these, the runs added for a study of the band edges with spin–orbit coupling (methods run: r²SCAN, r²SCAN+SOC) used 20 vCPU-minutes.", "A calculation may also rest on runs that weren't added for it."]}}